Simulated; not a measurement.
{"reaction": "RuOF4 + HI → RuOF3I + HF", "what": "Protolysis in the gas: the I of HI takes the place of F on Ru, and that leaves with its H.", "about": "One reaction of two uncharged molecules in the gas. The first is a precursor for atomic layer or chemical vapour deposition, a fragment of one or the product of its earlier exchanges, and the other a co-reactant, etchant, by-product or radical that it may meet. Such reactions run where doses overlap, and are only analogues of those on a surface. The reaction was listed by rule, so the same pair may react faster in another way, and its molecules may never have been made. Each is taken as a monomer, though some, such as BH3 and many of Al's, dimerise. Formulas show which atoms are joined, and no multiple bonds.", "method": {"program": "PySCF 2.15.1, in Gaussian basis sets with density fitting. Elements beyond Kr have scalar-relativistic core potentials, and lighter ones no relativity.", "search": "The learned potential OrbMol-v2 searched each molecule's shapes, conformers and spins. It sought the path from random guesses with the bonds half made, and by drawing the free molecules together, and followed each saddle down on both sides. Isomers of one complex are taken to interconvert freely.", "structures": "The lowest few forms of each molecule and the lowest path's saddles were relaxed in ωB97X-D3(BJ), in def2-TZVP with def2-SVP on C and H. So were that path's intermediates, and the reactants' complex and the deepest one where the potential binds them by over 34 kJ/mol, in one whole spin. That functional also gave the harmonic vibrations (by finite differences), the dipoles, the Mayer bond orders and the Hirshfeld charges, whose free atoms are spherical, spin-restricted Hartree–Fock ones.", "energies": "Single points on those structures in def2-TZVPD, with no counterpoise correction. ωB97M-V is the main method, and each molecule has the spin that is lowest in it. Open shells are unrestricted, and so is a singlet saddle, pair's complex or molecule with a partly filled d shell, where ωB97X-D3(BJ) finds that lower. Those states were tested for stability only in that functional, from which the others start. The d⁰ molecules of Cr, Ru and Os were tested too, unless a doubt says otherwise, but are taken as open shells only where all four functionals prefer that by 8 kJ/mol or more, since exact exchange favours it. Other singlet molecules are restricted and untested. r²SCAN has no exact exchange, and usually puts barriers too low. Spin–orbit coupling is left out, but for the levels of free O, OH and halogen atoms, which are from separate first-order PBE0 runs in our DFT code.", "CCSD(T)": "On restricted Hartree–Fock orbitals with a frozen core, in def2-TZVPP, plus MP2's change on going to def2-QZVPP. It isn't extrapolated to a complete basis. Transition metals' outer s and p shells, and the d shells of Ga to Br and In to I, are correlated in these valence bases with no counterpoise correction, which overbinds their saddles and complexes (by up to 26 kJ/mol, or 39%, in a few tests in MP2).", "thermal_terms": "Ideal gases at 1 bar, of rigid rotors with unscaled harmonic vibrations, each in one conformer. The entropy of modes under about 100 cm⁻¹ is damped by Grimme's formula. All the methods share these terms.", "rates": "Transition-state theory from the free reactants over each saddle, with Eckart's tunnelling. That is in series with their meeting, as hard spheres 5 Å across, and with the products' parting, by detailed balance with such a meeting (or for a single product, with its falling apart at kT/h). They're forward rates, in the limit of high pressure, with any complex in a steady state. An error of 10 kJ/mol changes one eightfold at 300 °C. The shared entropies' error can be tenfold too, and isn't in the spread."}, "known_errors": ["Against measurements on small molecules, ωB97M-V missed three of our five marks. Its reaction enthalpies are off by 7 kJ/mol on average (8%) in 27 cases with no transition metal, which passed, and by 20 (24%) in 14 with one, which missed. Its 16 rates of abstraction are off threefold on average, which passed. Its 12 other rates are off twentyfold, and their changes between like cases by 106%, which missed. The worst are its only two of transition metals: Ti(NMe2)4 with NH3 is ten million times too slow, for no known reason, and Fe(CO)4 with H2, which changes spin, 20,000 times too fast. Its 20 activation energies are off by 7 kJ/mol (42%), which missed. In that order CCSD(T), which lacks that Ti case, is off by 6%, 16%, elevenfold, eightfold and 21%. Four more cases have no calculated rate. Nearly all the rates are of silanes and germanes, and none is of Mo, W, Ru, Rh or Ir, nor of an exchange between centres, a silylation, an addition to an oxo or a transfer of O.", "In 47 random cases with a rate, most of them small, a separate search from other random starts gave one over ten times higher in 1 (2%), by 300,000 times, and over ten times lower in 2.", "DFT refines only the potential's lowest saddle for a stage, unless that fails. "], "molecules": {"RuOF4": {"spin": "singlet", "other_spins_over_it_kJ_mol": {"triplet": {"ωB97M-V": 39.7, "PW6B95-D3(BJ)": 29.9, "PBE0-D3(BJ)": 22.1, "r²SCAN-D4": 12.0}}, "reacting_bonds": ["Ru–F 1.83 Å, order 0.83"], "charges_e": ["Ru +1.00"], "dipole_D": 2.36, "symmetry_number": 4}, "HI": {"spin": "singlet", "reacting_bonds": ["H–I 1.61 Å, order 0.99"], "dipole_D": 0.51, "symmetry_number": 1}, "RuOF3I": {"spin": "singlet", "reacting_bonds": ["Ru–I 2.52 Å, order 1.15"], "charges_e": ["Ru +0.83"], "dipole_D": 2.72, "symmetry_number": 1}, "HF": {"spin": "singlet", "reacting_bonds": ["H–F 0.93 Å, order 0.97"], "dipole_D": 1.9, "symmetry_number": 1}}, "reaction_enthalpy_at_298_K_kJ_mol": {"ωB97M-V": -71.9, "PW6B95-D3(BJ)": -84.9, "PBE0-D3(BJ)": -82.4, "r²SCAN-D4": -66.3, "CCSD(T)": -91.1, "range": "24.8 kJ/mol, 31% of their mean size", "signs": "agree"}, "of_which_zero_point_kJ_mol": 5.3, "reaction_entropy_at_298_K_J_mol_K": 8.8, "ωB97M-V_reaction_free_energy_at_1_bar_kJ_mol": {"100 °C": -75.2, "200 °C": -76.0, "300 °C": -76.9, "400 °C": -77.9}, "paths": [{"whole_spin": "singlet", "tries": 192, "path": "The lowest found. A lower one may exist.", "stages": [{"saddle_between": "the reactants' complex and the products' complex, by descents in DFT", "imaginary_mode_cm-1": "750i", "enthalpy_over_the_free_reactants_at_298_K_kJ_mol": {"ωB97M-V": 48.4, "PW6B95-D3(BJ)": 38.4, "PBE0-D3(BJ)": 37.0, "r²SCAN-D4": 25.6, "CCSD(T)": 32.3, "range": "22.8 kJ/mol, 63% of their mean size", "signs": "agree"}, "of_which_zero_point_kJ_mol": 0.0, "entropy_at_298_K_J_mol_K": -138.8, "parting": ["Ru–F 1.97 Å, order 0.59", "H–I 1.68 Å, order 0.79"], "forming": ["Ru–I 2.78 Å, order 0.71", "H–F 1.52 Å, order 0.13"], "charge_on_the_first_reactants_atoms_e": -0.25, "structure_Å": "Ru 0.00 0.00 0.00; F 1.09 -0.79 -1.22; F -0.55 -1.73 0.43; F 1.28 -0.37 1.44; F 1.08 1.50 -0.20; O -1.33 0.54 -0.70; I -1.07 0.99 2.36; H 0.43 0.26 2.53"}]}], "rates": {"°C": [100, 200, 300, 400], "log10_rate_constant_cm3_per_molecule_and_s": {"ωB97M-V": [-20.3, -18.7, -17.7, -16.9], "PW6B95-D3(BJ)": [-18.9, -17.6, -16.7, -16.1], "PBE0-D3(BJ)": [-18.7, -17.5, -16.6, -16.0], "r²SCAN-D4": [-17.1, -16.2, -15.6, -15.1], "CCSD(T)": [-18.0, -16.9, -16.2, -15.6], "range": [3.2, 2.5, 2.1, 1.8]}, "ωB97M-V_log10_chance_per_collision": [-10.7, -9.2, -8.1, -7.4], "ωB97M-V_limited_at_300_°C_by": "a saddle", "ωB97M-V_tunnelling_factor_at_the_highest_saddle": [1.5, 1.3, 1.2, 1.1]}, "doubts": ["Some of these results are doubtful; see the notes after them."], "notes_on_the_results": {"doubts": ["On the potential the singlet saddle's descent towards the reactants stops in a strained form, about 33 kJ/mol over them. The way between the two wasn't sought, so the barrier may be higher."]}, "run_times": ["search over shapes, conformers and spins, with the learned potential OrbMol-v2, 4 runs (2 to 6 atoms): 7 to 29 s each on 4 vCPUs (AMD EPYC, Intel Xeon).", "ωB97X-D3(BJ) relaxations and vibrations, and single points in four functionals, in PySCF, 2 runs (6 atoms): 3,253 to 5,389 s each on 16 vCPUs (AMD EPYC, Intel Xeon).", "ωB97X-D3(BJ) relaxations and vibrations, and single points in four functionals, in PySCF, 2 runs (2 atoms): 10 to 11 s each on 4 vCPUs (AMD EPYC).", "search for a reaction's path, with the learned potential OrbMol-v2, 2 runs (8 atoms): 158 to 227 s each on 16 vCPUs (AMD EPYC).", "ωB97X-D3(BJ) saddle search and vibrations, and single points in four functionals, in PySCF (8 atoms): 1,823 s on 8 vCPUs (AMD EPYC).", "CCSD(T) in a triple-zeta basis, and MP2 in that and a quadruple-zeta one, in PySCF, 2 runs (6 to 8 atoms): 1,046 to 1,300 s each on 16 vCPUs (AMD EPYC, Intel Xeon).", "CCSD(T) in a triple-zeta basis, and MP2 in that and a quadruple-zeta one, in PySCF (6 atoms): 455 s on 8 vCPUs (Intel Xeon).", "CCSD(T) in a triple-zeta basis, and MP2 in that and a quadruple-zeta one, in PySCF, 2 runs (2 atoms): 4 to 5 s each on 4 vCPUs (AMD EPYC)."]}